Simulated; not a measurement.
{"formula": "Fr4TlBr5", "space_group": "I4", "property": "orbital make-up of the electronic states", "method": {"name": "r²SCAN+rVV10, with Löwdin's projections of the states", "program": "our DFT code", "known_error": "In our tests on 61 crystals, our DFT code and VASP agreed within 0.05 eV on a centre and 1 point on a share nine times in ten, but another choice of orbitals often changes a share by 10 to 60% of itself, and typically moves a centre by 0.1 eV, or by 0.3 for an early metal's d and 0.7 for a metal's p."}, "notes": ["Our DFT code projects the states on free atoms' orbitals, made orthogonal by Löwdin's method, and our own script averages over energy, so counts and shares are approximate.", "A shell's centre is the mean energy of the middle 80% of its filled states, over all its element's atoms, and its marks are the means around their 10% and 90% points. Its count includes its share of the bonds, so a formally empty shell has one too.", "Energies are from the valence-band top, and states are counted down to −17 eV. A shell may have gaps between its marks, so its centre is a mean and needn't be a level. Weight in a distant band can pull a mark far out, and the centre too.", "The shares of the highest filled and the lowest empty state are means over any states that are degenerate with them. Those within 0.3 eV can differ, since a flatter band nearby can outweigh that state.", "These states are calculated without spin–orbit coupling, which would split Br 4p and Tl 6p.", "The remaining notes are on the crystal's structure and ground state.", "Nearly all the compounds of Fr from which the hull is built are copies of like elements' compounds, so a missing competing phase is likelier than usual.", "Without spin–orbit coupling, the gap in r²SCAN+rVV10 of a halide of Tl or Pb is typically about 10% too narrow.", "With spin–orbit coupling a gap in r²SCAN+rVV10 is usually too narrow, so it needn't be nearer the real one than the gap without."], "caution": "Some of these results are doubtful; see the notes after them.", "values": {"filled_shells": {"Tl 6s": {"electrons_per_atom": 2.0, "centre_eV": -3.33, "lower_mark_eV": -4.0, "upper_mark_eV": -0.1}, "Tl 6p": {"electrons_per_atom": 0.8, "centre_eV": null, "lower_mark_eV": null, "upper_mark_eV": -0.9}, "Br 4p": {"electrons_per_atom": 5.7, "centre_eV": -0.95, "lower_mark_eV": -1.7, "upper_mark_eV": -0.6}}, "shares_within_0.3_eV_of_the_valence_band_top_percent": {"Br 4p": 74, "Tl 6s": 21, "Tl 6p": 2, "the rest": 3}, "shares_within_0.3_eV_of_the_conduction_band_bottom_percent": {"Tl 6p": 52, "Br 4p": 6, "Tl 6s": 1, "the rest": 40}, "shares_of_the_highest_filled_state_percent": {"Br 4p": 72, "Tl 6s": 25, "Tl 6p": 1, "the rest": 2}, "shares_of_the_lowest_empty_state_percent": {"Tl 6p": 73, "Br 4p": 5, "the rest": 21}}, "structure": {"cell": {"a": 11.355, "c": 7.29}, "sites": [["Fr", "8c", 0.0933, 0.2993, 0], ["Tl", "2a", 0, 0, 0.5047], ["Br", "2a", 0, 0, 0.0769], ["Br", "8c", 0.095, 0.281, 0.5003]], "relaxed_in": "r²SCAN+rVV10", "starting_structure": "a guess, made by putting other elements into another crystal's structure, with its cell estimated from like compounds, by learned potentials and a fit to DFT's volumes"}, "ground_state": {"method": "r²SCAN+rVV10", "program": "our DFT code", "energy_above_hull_meV_per_atom": 60, "magnetic_order": "none"}, "notes_on_the_results": {"notes": ["Part of Tl 6p lies far down, among the s bands, which pull its lower mark down to −13.2 eV, and can pull its centre too, which comes out at −2.89 eV, so neither is given as a value.", "The rest of the states lies in shells that aren't named, such as most elements' outer s, or in no orbital, as between the atoms. At the conduction-band bottom it is so large that the named shells are a poor description. Most metals' empty p shells aren't projected on, so their neighbours' counts and shares take in part of that weight."]}, "run_times": {"this_property": ["Our DFT code, r²SCAN+rVV10 single point with density of states (10 atoms, 4×4×4 k-mesh, 9×9×9 k-mesh for the density of states): 86 s on 16 vCPUs (Intel Xeon)."]}}